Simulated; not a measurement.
{"series": "Pairs of F on a site of O with a defect on a site of Zr in monoclinic ZrO2, at the charge 0", "what_changes": "the partner", "about": "These values are gathered from the members' own records, and the series may have further members that aren't given here. A pair of members is compared in the methods that have both. The methods disagree on it if two put it in opposite orders, each by more than any stated margin, and it's otherwise too close to tell if one is within that margin. Signs are counted likewise. A percentage is null where the mean size is within the margin. Agreement between methods doesn't show that they're right.", "quantities": [{"quantity": "the relaxation volume, in Å³", "methods_and_checks": ["Plane-wave PAW DFT, from supercells' stresses, with each method on its own lattice. Against measurements, and as a share of their mean size, HSE06 missed the volumes of 12 dopants in Si, Ge, GaAs and diamond by 20% on average, the pressure shifts of 16 levels in Si, Ge, GaAs and InP by 19%, and the traceless dipoles of 6 defects in Si and diamond by 26%, with every clear sign right. Most of those levels' shifts are largely the band's own. No other host was checked, and so no oxide or nitride."], "members": [{"member": "Al on a site of Zr", "HSE06": -3.1, "DD-r²SCAN": -2.6, "r²SCAN": -2.5}, {"member": "Ga on a site of Zr", "HSE06": -1.2, "DD-r²SCAN": -1.0, "r²SCAN": -0.8}, {"member": "La on a site of Zr", "HSE06": 14.3, "DD-r²SCAN": 13.9, "r²SCAN": 13.9}, {"member": "Nb on a site of Zr", "HSE06": 1.2, "DD-r²SCAN": 2.4, "r²SCAN": 2.0}, {"member": "Sc on a site of Zr", "HSE06": -0.3, "DD-r²SCAN": -0.2, "r²SCAN": -0.3, "HSEsol": -0.1}, {"member": "Ti on a site of Zr", "HSE06": -3.2, "DD-r²SCAN": -3.5, "r²SCAN": -3.7}, {"member": "Y on a site of Zr", "HSE06": 6.3, "DD-r²SCAN": 6.4, "r²SCAN": 6.4, "HSEsol": 6.3}], "agreement": {"margin": 0.7, "all methods": {"on_each_member's_sign": {"agree": 6, "disagree": 0, "too_close_to_tell": 1}, "on_each_pair's_order": {"agree": 19, "disagree": 0, "too_close_to_tell": 2}}, "DD-r²SCAN against HSE06": {"on_each_member's_sign": {"agree": 6, "disagree": 0, "too_close_to_tell": 1}, "on_each_pair's_order": {"agree": 20, "disagree": 0, "too_close_to_tell": 1}, "mean_difference": 0.2, "mean_absolute_difference_as_percent_of_the_mean_size": 9.5, "mean_absolute_difference_in_changes_between_members_as_percent_of_their_mean_size": 8.8}, "r²SCAN against HSE06": {"on_each_member's_sign": {"agree": 6, "disagree": 0, "too_close_to_tell": 1}, "on_each_pair's_order": {"agree": 19, "disagree": 0, "too_close_to_tell": 2}, "mean_difference": 0.143, "mean_absolute_difference_as_percent_of_the_mean_size": 9.5, "mean_absolute_difference_in_changes_between_members_as_percent_of_their_mean_size": 8.5}, "HSEsol against HSE06": {"on_each_member's_sign": {"agree": 1, "disagree": 0, "too_close_to_tell": 1}, "on_each_pair's_order": {"agree": 1, "disagree": 0}, "mean_difference": 0.1, "mean_absolute_difference_as_percent_of_the_mean_size": 3.0, "mean_absolute_difference_in_changes_between_members_as_percent_of_their_mean_size": 3.0}}}]}